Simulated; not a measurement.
{"formula": "Ti3GeC", "space_group": "Pnma", "property": "Bader charges", "method": {"name": "r²SCAN, with Bader's analysis of the density", "program": "our DFT code", "known_error": "In our tests on over 100 crystals, our DFT code's and VASP's mean charges of an element differed by 0.01 e in the median, and by about 0.3 e at most, in perchlorates, where our DFT code's match a calculation with all the electrons."}, "notes": ["Sites are numbered by element in the order of the structure's list, and are given only where an element's atoms differ by 0.05 e or more.", "A Bader charge is not an oxidation state: in a salt it's usually smaller, and in an alloy it also counts how the atoms share the space.", "Our own script averages the atoms' charges, and gives any maximum of the density on a bond between two like atoms of a non-metal or metalloid to those atoms.", "Electrons between the atoms, as in an electride, count as an atom's unless the density has a maximum there."], "values": {"mean_charges_e": {"Ti": 1.31, "Ge": -1.82, "C": -2.1}, "charges_of_unlike_sites_e": {"Ti1": 1.38, "Ti2": 1.28, "Ti3": 1.25}, "mean_basin_volumes_Å3": {"Ti": 10.7, "Ge": 23.4, "C": 13.3}}, "structure": {"cell": {"a": 7.257, "b": 3.196, "c": 11.879}, "sites": [["Ti", "4c", 0.0231, 0.25, 0.1024], ["Ti", "4c", 0.1697, 0.25, 0.5014], ["Ti", "4c", 0.2939, 0.25, 0.7928], ["Ge", "4c", 0.4192, 0.25, 0.1729], ["C", "4c", 0.1576, 0.25, 0.9456]], "relaxed_in": "r²SCAN", "starting_structure": "a guess, made by putting other elements into another crystal's structure, and relaxing or resizing it with learned potentials"}, "ground_state": {"method": "r²SCAN", "program": "our DFT code", "energy_above_hull_meV_per_atom": 0, "magnetic_order": "none"}, "run_times": {"this_property": ["Our DFT code, r²SCAN single point with Bader charges (20 atoms, 330 k-points): 19 s on 16 vCPUs (AMD EPYC)."]}}